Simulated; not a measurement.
{"series": "Selective deposition: RuO₄ [ruthenium tetroxide] on a layer of thiophene on each surface", "what_changes": "the surface", "about": "These values are gathered from the members' own records, and the series may have further members that aren't given here. A pair of members is compared in the methods that have both. The methods disagree on it if two put it in opposite orders, each by more than any stated margin, and it's otherwise too close to tell if one is within that margin. Signs are counted likewise. A percentage is null where the mean size is within the margin. Agreement between methods doesn't show that they're right.", "quantities": [{"quantity": "the whole precursor's adsorption energy on the full layer, in eV", "methods_and_checks": ["Plane-wave PAW DFT on slabs in the DFT code. Learned potentials proposed the structures, r²SCAN+rVV10 converged them, and any other method is a single point on those. Energies have no zero-point terms. Each member has the fastest of its searched reactions, by transition-state theory at 250 °C and 10 Pa, so the sort can change along the series. A product can fall back until its by-product leaves, or until a further step uses it up, which is assumed to take a second. An H atom that splits off an arriving molecule on a metal is assumed not to return. The layer is one packing in a small periodic cell, on an ideal slab, and a missing molecule repeats in every cell. A real layer has a range of gaps, and boundaries and dirt, and can spread aside to make room. A co-reactant can also change it, as by hydrolysing a silane's remaining ligands. So these numbers don't say whether a real film grows. No barrier in a layer has been checked against a measurement. Forty cases on layers were searched again, from another seed and with twice the effort. In r²SCAN+rVV10, 76 bound states moved by 0.06 eV on average (5% of the binding), and three were lower by 0.2 to 0.9 eV. 126 reactions' tops moved by 0.15 eV (13% of their mean distance from the gas's level): 12 were lower by 0.2 to 1.3 eV, and 14 higher by 0.2 to 1.0. So the fastest rate at 250 °C moved over a hundredfold on 17 of 75 faces. Both searches share their potentials and their rules for sites, and can miss the same path. These are calculated steps on ideal slabs, and no forecast of whether or where a film grows, even where the methods agree. A rule that we built on such steps called 22 of 50 published cases of selective deposition rightly (44%), where always saying “no selectivity” gets 25."], "members": [{"member": "bare Cu(111)", "note": "It binds more strongly beyond a barrier to its entry. It's held by a transfer of charge, with no bond, and so this depends on its coverage.", "r²SCAN+rVV10": -1.01, "rev-vdW-DF2": -0.84, "optB88-vdW": -0.95}, {"member": "bare Ru(0001)", "r²SCAN+rVV10": -3.0, "rev-vdW-DF2": -2.57, "optB88-vdW": -2.71}, {"member": "bare TiN(100)", "r²SCAN+rVV10": -4.23, "rev-vdW-DF2": -3.28, "optB88-vdW": -3.61}], "agreement": {"margin": 0.1, "all methods": {"on_each_member's_sign": {"agree": 3, "disagree": 0}, "on_each_pair's_order": {"agree": 3, "disagree": 0}}, "rev-vdW-DF2 against r²SCAN+rVV10": {"on_each_member's_sign": {"agree": 3, "disagree": 0}, "on_each_pair's_order": {"agree": 3, "disagree": 0}, "mean_difference": 0.517, "mean_absolute_difference_as_percent_of_the_mean_size": 18.8, "mean_absolute_difference_in_changes_between_members_as_percent_of_their_mean_size": 24.2}, "optB88-vdW against r²SCAN+rVV10": {"on_each_member's_sign": {"agree": 3, "disagree": 0}, "on_each_pair's_order": {"agree": 3, "disagree": 0}, "mean_difference": 0.323, "mean_absolute_difference_as_percent_of_the_mean_size": 11.8, "mean_absolute_difference_in_changes_between_members_as_percent_of_their_mean_size": 17.4}}}, {"quantity": "the energy of the fastest reaction's top on the full layer, from the reactants, in eV", "methods_and_checks": ["Plane-wave PAW DFT on slabs in the DFT code. Learned potentials proposed the structures, r²SCAN+rVV10 converged them, and any other method is a single point on those. Energies have no zero-point terms. Each member has the fastest of its searched reactions, by transition-state theory at 250 °C and 10 Pa, so the sort can change along the series. A product can fall back until its by-product leaves, or until a further step uses it up, which is assumed to take a second. An H atom that splits off an arriving molecule on a metal is assumed not to return. The layer is one packing in a small periodic cell, on an ideal slab, and a missing molecule repeats in every cell. A real layer has a range of gaps, and boundaries and dirt, and can spread aside to make room. A co-reactant can also change it, as by hydrolysing a silane's remaining ligands. So these numbers don't say whether a real film grows. No barrier in a layer has been checked against a measurement. Forty cases on layers were searched again, from another seed and with twice the effort. In r²SCAN+rVV10, 76 bound states moved by 0.06 eV on average (5% of the binding), and three were lower by 0.2 to 0.9 eV. 126 reactions' tops moved by 0.15 eV (13% of their mean distance from the gas's level): 12 were lower by 0.2 to 1.3 eV, and 14 higher by 0.2 to 1.0. So the fastest rate at 250 °C moved over a hundredfold on 17 of 75 faces. Both searches share their potentials and their rules for sites, and can miss the same path. These are calculated steps on ideal slabs, and no forecast of whether or where a film grows, even where the methods agree. A rule that we built on such steps called 22 of 50 published cases of selective deposition rightly (44%), where always saying “no selectivity” gets 25."], "members": [{"member": "bare Cu(111)", "note": "RuO₄ → RuO₄*, between the inhibitors. Its top is a constrained structure, and no saddle. Somewhere on its path inhibitors have moved across the face, with no barrier calculated for that.", "r²SCAN+rVV10": -0.61, "rev-vdW-DF2": -0.23, "optB88-vdW": -0.41}, {"member": "bare Ru(0001)", "note": "RuO₄ → RuO₃* + O*, where the product has changes beyond this equation (1 more O parted from the Ru). Somewhere on its path other bonds changed too, or an inhibitor was pushed up.", "r²SCAN+rVV10": -2.63, "rev-vdW-DF2": -2.1, "optB88-vdW": -2.22}, {"member": "bare TiN(100)", "note": "No further reaction was searched, since in the learned potential the precursor reacts freely with the face itself. The products of scission of its Ru–O bond didn't keep their bonds as DFT relaxed them."}], "agreement": {"margin": 0.1, "all methods": {"on_each_member's_sign": {"agree": 2, "disagree": 0}, "on_each_pair's_order": {"agree": 1, "disagree": 0}}, "rev-vdW-DF2 against r²SCAN+rVV10": {"on_each_member's_sign": {"agree": 2, "disagree": 0}, "on_each_pair's_order": {"agree": 1, "disagree": 0}, "mean_difference": 0.455, "mean_absolute_difference_as_percent_of_the_mean_size": 28.1, "mean_absolute_difference_in_changes_between_members_as_percent_of_their_mean_size": 7.4}, "optB88-vdW against r²SCAN+rVV10": {"on_each_member's_sign": {"agree": 2, "disagree": 0}, "on_each_pair's_order": {"agree": 1, "disagree": 0}, "mean_difference": 0.305, "mean_absolute_difference_as_percent_of_the_mean_size": 18.8, "mean_absolute_difference_in_changes_between_members_as_percent_of_their_mean_size": 10.4}}}, {"quantity": "the whole precursor's adsorption energy on the layer with one molecule missing, in eV", "methods_and_checks": ["Plane-wave PAW DFT on slabs in the DFT code. Learned potentials proposed the structures, r²SCAN+rVV10 converged them, and any other method is a single point on those. Energies have no zero-point terms. Each member has the fastest of its searched reactions, by transition-state theory at 250 °C and 10 Pa, so the sort can change along the series. A product can fall back until its by-product leaves, or until a further step uses it up, which is assumed to take a second. An H atom that splits off an arriving molecule on a metal is assumed not to return. The layer is one packing in a small periodic cell, on an ideal slab, and a missing molecule repeats in every cell. A real layer has a range of gaps, and boundaries and dirt, and can spread aside to make room. A co-reactant can also change it, as by hydrolysing a silane's remaining ligands. So these numbers don't say whether a real film grows. No barrier in a layer has been checked against a measurement. Forty cases on layers were searched again, from another seed and with twice the effort. In r²SCAN+rVV10, 76 bound states moved by 0.06 eV on average (5% of the binding), and three were lower by 0.2 to 0.9 eV. 126 reactions' tops moved by 0.15 eV (13% of their mean distance from the gas's level): 12 were lower by 0.2 to 1.3 eV, and 14 higher by 0.2 to 1.0. So the fastest rate at 250 °C moved over a hundredfold on 17 of 75 faces. Both searches share their potentials and their rules for sites, and can miss the same path. These are calculated steps on ideal slabs, and no forecast of whether or where a film grows, even where the methods agree. A rule that we built on such steps called 22 of 50 published cases of selective deposition rightly (44%), where always saying “no selectivity” gets 25."], "members": [{"member": "bare Cu(111)", "r²SCAN+rVV10": -3.7, "rev-vdW-DF2": -2.6, "optB88-vdW": -2.75}, {"member": "bare Ru(0001)", "r²SCAN+rVV10": -3.97, "rev-vdW-DF2": -3.32, "optB88-vdW": -3.4}, {"member": "bare TiN(100)", "r²SCAN+rVV10": -4.86, "rev-vdW-DF2": -3.99, "optB88-vdW": -4.39}], "agreement": {"margin": 0.1, "all methods": {"on_each_member's_sign": {"agree": 3, "disagree": 0}, "on_each_pair's_order": {"agree": 3, "disagree": 0}}, "rev-vdW-DF2 against r²SCAN+rVV10": {"on_each_member's_sign": {"agree": 3, "disagree": 0}, "on_each_pair's_order": {"agree": 3, "disagree": 0}, "mean_difference": 0.873, "mean_absolute_difference_as_percent_of_the_mean_size": 20.9, "mean_absolute_difference_in_changes_between_members_as_percent_of_their_mean_size": 38.8}, "optB88-vdW against r²SCAN+rVV10": {"on_each_member's_sign": {"agree": 3, "disagree": 0}, "on_each_pair's_order": {"agree": 3, "disagree": 0}, "mean_difference": 0.663, "mean_absolute_difference_as_percent_of_the_mean_size": 15.9, "mean_absolute_difference_in_changes_between_members_as_percent_of_their_mean_size": 41.4}}}]}